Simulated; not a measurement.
{"property": "segregation of a dopant, solute or vacancy to a planar fault", "host": "BP", "host_structure": "zinc-blende", "fault": "coherent twin boundary on (1 1 1)", "guest": "Ge on a site of P, at a charge of −1", "series": ["Guests on sites of P at the coherent twin boundary on (1 1 1) in zinc-blende BP"], "definition": "A segregation energy is that of the cell with the guest at a site, less that with it at the reference, 8.8 Å from the fault's middle. A negative one means that the fault binds the guest. The twin is a rotated one, which keeps the crystal's polarity. The cell has a uniform background of opposite charge, and no free carriers. The record is for this charge alone, which needn't be the stable one. The fault is polar: in r²SCAN an electron's potential energy steps by −0.045 eV across it, as the height rises towards the cation face. So a negative guest lies 0.045 eV higher anywhere below the fault, until free carriers screen the step. Its energies are shifted to count from the crystal on the other side, with the repeated cell's own field taken out. Every method takes r²SCAN's step, so they agree more than they otherwise would. ", "method": "r²SCAN in VASP 6.6.1, with plane waves and PAW, in a fixed periodic cell of 336 sites, in which the faults lie 18 Å apart and the guest 11.1 Å from its images. The learned potential PET-MAD, which knows no charge, relaxed 24 starts, with the guest or its neighbours pushed off each site. r²SCAN relaxed every atom, from each ideal site, shaken and without symmetry. It took the PAW files P, B and Ge_d, and our own optimiser moved the atoms. Any Bader charges are critic2's, on VASP's grid, and any moments are within the PAW spheres. The plane waves had a cutoff of 400 eV, with Gaussian smearing of 0.01 eV, and energies are taken to zero width. The k-mesh was 2×2×1, shifted off Γ. Each final structure was run with and without spin, unless it had closed shells and a gap of over 0.4 eV, and the lower state kept. HSE06 and PBEsol repeated the main sites as single points on r²SCAN's structures, at 400 and 400 eV. The structures were scaled by 0.998 for PBEsol, which brings the pure host to that functional's own volume. HSE06 began from r²SCAN's spin, at the one k-point (¼, ¼, ¼) and with a coarser grid for the orbitals, and its energies add r²SCAN's change from those to its own mesh and grid. There is no spin–orbit coupling, and no vibration or temperature. Neighbours are listed out to 2.39 Å, or to 1.22 times the nearest one's distance if that is more. The clean fault's and the perfect crystal's values are from smaller cells, with their own meshes and cutoffs. VASP's warning BRMIX is harmless where it comes from starting a charged cell with neutral atoms' densities.", "known_errors": "No segregation energy has been checked against a measurement. Wider or longer cells moved ten guests' energies by 0.003 eV (3%) on average, and at most by 0.019. A search with about three times the starts, and harder shakes, changed one of 32 cases drawn at random by over 0.01 eV: an interstitial H, by 0.08. None of those guests had a lone pair. Any checks and tests that are quoted were made in another program, our DFT code, on like cells. On 33 cases in semiconductors, the two programs' segregation energies differed on average by 0.005 eV (2%) in r²SCAN and 0.004 (2%) in HSE06, and at most by 0.04 of 1.5 eV.", "segregation_energy_on_the_site_nearest_the_fault's_middle_eV": {"r2SCAN": -0.084, "HSE06": -0.085, "PBEsol": -0.088}, "agreement": "The methods agree on the sign. They span 0.004, or 5% of their mean size.", "sites": [{"height_ang": 0.99, "segregation_energy_eV": {"r2SCAN": -0.084, "HSE06": -0.085, "PBEsol": -0.088}, "r2SCAN": {"without_the_guest": {"stacking": "hexagonal", "neighbours_ang": "3 B at 1.964, 1 B at 1.986"}, "neighbours_ang": "3 B at 2.047, 1 B at 2.068", "move_off_the_site_ang": 0.0, "bader_charge_e": 0.4, "gap_on_a_mesh_that_misses_the_band_edges_eV": 1.17}}, {"height_ang": -1.65, "segregation_energy_eV": {"r2SCAN": 0.016, "HSE06": 0.016, "PBEsol": 0.016}, "r2SCAN": {"without_the_guest": {"stacking": "cubic", "neighbours_ang": "4 B at 1.963"}, "neighbours_ang": "4 B at 2.048", "move_off_the_site_ang": 0.01, "bader_charge_e": 0.4, "gap_on_a_mesh_that_misses_the_band_edges_eV": 1.15}}, {"height_ang": 3.61, "segregation_energy_eV": {"r2SCAN": -0.003}, "r2SCAN": {"without_the_guest": {"stacking": "cubic", "neighbours_ang": "4 B at 1.961"}, "neighbours_ang": "4 B at 2.044", "move_off_the_site_ang": 0.0, "bader_charge_e": 0.4, "gap_on_a_mesh_that_misses_the_band_edges_eV": 1.18}}, {"height_ang": -4.26, "segregation_energy_eV": {"r2SCAN": 0.047}, "r2SCAN": {"without_the_guest": {"stacking": "cubic", "neighbours_ang": "4 B at 1.962"}, "neighbours_ang": "4 B at 2.045", "move_off_the_site_ang": 0.0, "bader_charge_e": 0.4, "gap_on_a_mesh_that_misses_the_band_edges_eV": 1.16}}, {"height_ang": -6.88, "segregation_energy_eV": {"r2SCAN": 0.046}, "r2SCAN": {"without_the_guest": {"stacking": "cubic", "neighbours_ang": "4 B at 1.962"}, "neighbours_ang": "4 B at 2.046", "move_off_the_site_ang": 0.0, "bader_charge_e": 0.4, "gap_on_a_mesh_that_misses_the_band_edges_eV": 1.15}}, {"height_ang": 8.84, "role": "the reference", "stands_at_eV": 0.0, "r2SCAN": {"without_the_guest": {"stacking": "cubic", "neighbours_ang": "4 B at 1.962"}, "neighbours_ang": "3 B at 2.044, 1 B at 2.049", "move_off_the_site_ang": 0.0, "bader_charge_e": 0.4, "gap_on_a_mesh_that_misses_the_band_edges_eV": 1.16}}], "clean_fault_r2SCAN": {"energy_mJ_per_m2": 18.8, "expansion_along_the_normal_ang": 0.023, "volume_for_each_site_ang3": 11.65}, "perfect_crystal_r2SCAN": {"space_group": "F-43m (216)", "unstrained_cell_to_which_the_indices_refer": {"a_ang": 4.532, "b_ang": 4.532, "c_ang": 4.532, "alpha": 90.0, "beta": 90.0, "gamma": 90.0}, "bulk_modulus_at_fixed_shape_and_sites_GPa": 170, "unstrained_gap_on_its_own_denser_mesh_eV": 1.44}, "structures_r2SCAN": {"about": "The atoms are those nearest the guest, in Å from it, with z along the fault's normal.", "cell_ang": [[9.614, -5.551, 0.0], [0.0, 11.101, 0.0], [0.0, 0.0, 36.678]], "at_a_height_of_0.99_ang": ["Ge 0.000 0.000 0.000", "B 1.670 0.964 0.687", "B 0.000 -1.929 0.687", "B -1.670 0.964 0.687", "B 0.000 -0.001 -2.068", "P 1.620 2.777 0.013", "P 3.214 0.014 0.013", "P -1.595 -2.792 0.013", "P 1.594 -2.792 0.013", "P -3.215 0.014 0.013", "P -1.620 2.777 0.013", "P 1.617 0.934 2.620", "P 0.000 -1.867 2.619", "P -1.617 0.934 2.620", "P 1.597 0.921 -2.652", "P 0.000 -1.845 -2.652", "P -1.597 0.921 -2.652"], "at_the_reference": ["Ge 0.000 0.000 0.000", "B 1.670 0.964 0.679", "B -1.670 0.964 0.679", "B 0.000 -1.929 0.679", "B 0.000 0.000 -2.049", "P -1.617 0.934 2.613", "P 1.618 0.934 2.614", "P 0.000 -1.868 2.614", "P 1.619 2.777 0.008", "P 3.214 0.013 0.007", "P -1.596 -0.922 -2.633", "P -1.595 -2.790 0.008", "P 1.596 -2.790 0.008", "P 0.001 1.844 -2.633", "P -3.214 0.013 0.008", "P -1.618 2.777 0.007", "P 1.598 -0.922 -2.633"]}, "run_times": ["r²SCAN relaxation of the perfect crystal, in VASP (2 atoms): 55 s on 16 vCPUs (Intel Xeon).", "r²SCAN relaxation of a fault, with single points of it and of the perfect crystal, in VASP, 2 runs (28 to 52 atoms): 239 to 686 s each on 32 vCPUs (AMD EPYC, Intel Xeon).", "a search of a guest's sites and forms on the learned potential PET-MAD (336 atoms): 201 s on 16 vCPUs (Intel Xeon).", "r²SCAN runs of the wide cell without a guest, in VASP, 2 runs (336 atoms): 839 to 25,003 s each on 32 vCPUs (AMD EPYC).", "r²SCAN relaxation and single point of a guest at one site, in VASP, 6 runs (336 atoms): 2,870 to 5,665 s each on 32 vCPUs (AMD EPYC, Intel Xeon).", "HSE06 single points on r²SCAN's structures, in VASP, 3 runs (336 atoms): 2,697 to 3,064 s each on 32 vCPUs (AMD EPYC).", "PBEsol search for the perfect crystal's volume, in VASP (2 atoms): 14 s on 16 vCPUs (AMD EPYC).", "PBEsol single points on r²SCAN's structures, in VASP, 3 runs (336 atoms): 699 to 948 s each on 32 vCPUs (AMD EPYC)."]}